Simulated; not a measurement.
{"series": "Pairs of Sc on a site of Si with a defect on a site of Si in 4H-SiC, at the charge -2", "what_changes": "the partner", "about": "These values are gathered from the members' own records, and the series may have further members that aren't given here. A pair of members is compared in the methods that have both. The methods disagree on it if two put it in opposite orders, each by more than any stated margin, and it's otherwise too close to tell if one is within that margin. Signs are counted likewise. A percentage is null where the mean size is within the margin. Agreement between methods doesn't show that they're right.", "quantities": [{"quantity": "the relaxation volume with the Fermi level tied to the valence band's edge, in Å³", "methods_and_checks": ["Plane-wave PAW DFT, from supercells' stresses, with each method on its own lattice. Against measurements, and as a share of their mean size, HSE06 missed the volumes of 12 dopants in Si, Ge, GaAs and diamond by 20% on average, the pressure shifts of 16 levels in Si, Ge, GaAs and InP by 19%, and the traceless dipoles of 6 defects in Si and diamond by 26%, with every clear sign right. Most of those levels' shifts are largely the band's own. No other host was checked, and so no oxide or nitride."], "members": [{"member": "Al on a site of Si", "note": "In the search this pair lay above its separated parts at every Fermi level, so it isn't bound, and would last only while they can't move.", "HSE06": 13.9, "DD-r²SCAN": 13.9, "r²SCAN": 13.7}, {"member": "B on a site of Si", "note": "In the search this pair lay above its separated parts at every Fermi level, so it isn't bound, and would last only while they can't move.", "HSE06": 3.7, "DD-r²SCAN": 4.0, "r²SCAN": 3.7}, {"member": "Be on a site of Si", "HSE06": 7.8, "DD-r²SCAN": 8.1, "r²SCAN": 7.8, "HSEsol": 7.4}, {"member": "Ga on a site of Si", "note": "In the search this pair lay above its separated parts at every Fermi level, so it isn't bound, and would last only while they can't move.", "HSE06": 14.7, "DD-r²SCAN": 14.7, "r²SCAN": 14.5, "HSEsol": 14.1}], "agreement": {"margin": 0.7, "all methods": {"on_each_member's_sign": {"agree": 4, "disagree": 0}, "on_each_pair's_order": {"agree": 6, "disagree": 0}}, "DD-r²SCAN against HSE06": {"on_each_member's_sign": {"agree": 4, "disagree": 0}, "on_each_pair's_order": {"agree": 6, "disagree": 0}, "mean_difference": 0.15, "mean_absolute_difference_as_percent_of_the_mean_size": 1.5, "mean_absolute_difference_in_changes_between_members_as_percent_of_their_mean_size": 3.1}, "r²SCAN against HSE06": {"on_each_member's_sign": {"agree": 4, "disagree": 0}, "on_each_pair's_order": {"agree": 6, "disagree": 0}, "mean_difference": -0.1, "mean_absolute_difference_as_percent_of_the_mean_size": 1.0, "mean_absolute_difference_in_changes_between_members_as_percent_of_their_mean_size": 2.0}, "HSEsol against HSE06": {"on_each_member's_sign": {"agree": 2, "disagree": 0}, "on_each_pair's_order": {"agree": 1, "disagree": 0}, "mean_difference": -0.5, "mean_absolute_difference_as_percent_of_the_mean_size": 4.4, "mean_absolute_difference_in_changes_between_members_as_percent_of_their_mean_size": 2.9}}}]}